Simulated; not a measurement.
{"formula": "CaPt2Al", "space_group": "Pmmn", "property": "orbital make-up of the electronic states", "method": {"name": "r²SCAN, with Löwdin's projections of the states", "program": "our DFT code", "known_error": "In our tests on 61 crystals, our DFT code and VASP agreed within 0.05 eV on a centre and 1 point on a share nine times in ten, but another choice of orbitals often changes a share by 10 to 60% of itself, and typically moves a centre by 0.1 eV, or by 0.3 for an early metal's d and 0.7 for a metal's p."}, "notes": ["Our DFT code projects the states on free atoms' orbitals, made orthogonal by Löwdin's method, and our own script averages over energy, so counts and shares are approximate.", "A shell's centre is the mean energy of the middle 80% of its filled states, over all its element's atoms, and its marks are the means around their 10% and 90% points. Its count includes its share of the bonds, so a formally empty shell has one too.", "Energies are from the Fermi level, and states are counted down to −12 eV, or −17 for Al 3p. A shell may have gaps between its marks, so its centre is a mean and needn't be a level. Weight in a distant band can pull a mark far out, and the centre too.", "Densities of states are of both spins, and are converged to about 5%, except beside narrow peaks and in dips. Those at the Fermi level are averaged over about 0.1 eV, so beside a steep edge they take in its tail.", "The rest of the states lies in shells that aren't named, such as most elements' outer s, or in no orbital, as between the atoms. Most metals' empty p shells aren't projected on, so their neighbours' counts and shares take in part of that weight.", "The empty d shell of Ca is projected on for the shares, and not for the counts.", "The d shell of Ca is wide enough to take in part of the neighbours' states, so its weight at the Fermi level can be too high.", "These states are calculated without spin–orbit coupling, which would split Pt 5d."], "caution": "The crystal's structure or ground state is in some doubt; see the notes after the results.", "values": {"filled_shells": {"Pt 5d": {"electrons_per_atom": 9.3, "centre_eV": -3.26, "lower_mark_eV": -5.2, "upper_mark_eV": -1.6}, "Al 3p": {"electrons_per_atom": 2.3, "centre_eV": -3.59, "lower_mark_eV": -6.2, "upper_mark_eV": -0.6}}, "states_at_the_fermi_level_per_eV_per_atom": 0.29, "mean_states_per_eV_per_atom_in_ranges_from_the_fermi_level": {"−1.5 to 0 eV": 0.43, "−0.3 to 0 eV": 0.27, "0 to 0.3 eV": 0.31, "0 to 1.5 eV": 0.4}, "shares_at_the_fermi_level_percent": {"Al 3p": 30, "Pt 5d": 26, "Ca 3d": 13, "the rest": 31}, "states_at_the_fermi_level_per_eV_per_atom_of_its_element": {"Ca 3d": 0.15, "Pt 5d": 0.15, "Al 3p": 0.36}}, "structure": {"origin_choice": 2, "cell": {"a": 4.253, "b": 6.803, "c": 5.575}, "sites": [["Ca", "2a", 0.25, 0.25, 0.1481], ["Pt", "4e", 0.25, 0.0498, 0.6498], ["Al", "2b", 0.25, 0.75, 0.3697]], "relaxed_in": "r²SCAN", "starting_structure": "a guess, made by putting other elements into a known structure and scaling its cell"}, "ground_state": {"method": "r²SCAN", "program": "our DFT code", "energy_above_hull_meV_per_atom": 135, "magnetic_order": "none"}, "notes_on_the_results": {"notes": ["Within 1.5 eV of the Fermi level the density of states, per eV and atom and averaged over about 0.1 eV, is highest (1.16) at the lower end of that range. Within 1.5 eV of the Fermi level it is lowest (0.25) at −0.25 eV.", "The remaining notes are on the crystal's structure and ground state.", "The crystal lies 135 meV per atom above another structure of this formula, one from our own calculations in space group R-3m."]}, "run_times": {"this_property": ["Our DFT code, r²SCAN single point with density of states, 2 runs (8 atoms, 280 k-points, 1,920-point k-mesh for the density of states): 10 to 20 s each on 16 vCPUs (AMD EPYC).", "Of these, the runs added for the analysis of the shells (methods run: r²SCAN) used 2.7 vCPU-minutes.", "Of these, the runs added for the analysis of the Fermi level (methods run: r²SCAN) used 5.3 vCPU-minutes.", "A calculation may also rest on runs that weren't added for it."]}}